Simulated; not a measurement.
{"material": "amorphous Si₇₇La₂₃ oxynitride with 23% N", "family": "silicate, aluminate and oxynitride glasses", "design": {"Al": 0, "Mg": 0, "Sr": 0, "La": 23, "Y": 0, "Sc": 0, "Ta": 0, "Ti": 0, "nitrogen": 23}, "nominal_atomic_percent": {"Si": 28.62, "La": 8.55, "O": 48.38, "N": 14.45}, "method": "One small cell of this glass, which a learned potential quenched from the melt. r²SCAN in the DFT code relaxed the atoms without spin, in a cell whose volume the potential had set, and HSE06 was run on the result. A gap lies between a cell's highest filled and lowest empty levels at Γ, so tail and defect states count. The formation energy is from the elements' crystals and O₂ and N₂ molecules, with no correction. The quench is many orders of magnitude faster than any real melt's, and the glass has no hydrogen or pores, so a deposited film may be denser or lighter. This composition may crystallise, unmix or lose nitrogen when it is really melted.", "check_against_measurements": "None of these values has been checked against measurements.", "atoms_in_the_cell": {"La": 7, "N": 11, "O": 38, "Si": 22}, "shows_crystalline_order": false, "formation_energy_ev_per_atom": -2.644, "r2scan_gap_ev": 3.605, "hse06_gap_ev": 4.814, "relaxation": {"converged": true, "steps": 7, "energy_change_ev": -0.155, "largest_force_left_ev_per_angstrom": 0.034}, "structure_from_the_learned_potential": {"cubic_cell_side_angstrom": 10.283, "positions_angstrom": {"La": [[7.039, 2.88, 5.099], [2.016, 3.918, 0.548], [7.62, 2.785, 9.249], [3.28, 2.414, 7.028], [4.286, 7.851, 8.915], [0.452, 4.052, 4.574], [7.419, 9.341, 5.946]], "N": [[5.848, 6.518, 2.014], [6.272, 0.832, 10.123], [0.741, 10.258, 9.015], [4.962, 8.698, 3.697], [0.185, 2.329, 7.099], [3.053, 7.041, 2.391], [8.405, 9.467, 9.785], [3.529, 0.289, 9.325], [4.273, 6.149, 4.342], [9.795, 5.988, 3.251], [6.096, 6.122, 9.423]], "O": [[1.832, 2.914, 2.8], [2.814, 8.254, 7.302], [0.763, 6.256, 0.952], [8.849, 10.17, 4.535], [9.533, 8.219, 1.598], [2.591, 4.608, 5.913], [9.891, 3.574, 9.584], [6.074, 0.683, 4.655], [10.1, 5.067, 7.339], [9.471, 7.118, 5.733], [3.542, 0.804, 3.314], [9.944, 7.528, 8.4], [2.394, 8.436, 4.737], [7.437, 7.44, 4.081], [4.323, 2.337, 0.865], [4.866, 3.647, 5.647], [6.999, 4.14, 7.579], [3.968, 10.214, 5.752], [5.993, 2.898, 3.072], [9.265, 2.395, 3.874], [9.511, 9.783, 7.229], [4.092, 4.454, 2.002], [5.0, 5.905, 6.975], [7.69, 6.596, 7.335], [6.219, 9.002, 8.137], [7.448, 0.933, 7.741], [1.952, 3.727, 8.545], [1.628, 0.25, 6.408], [2.097, 8.634, 0.345], [6.43, 4.102, 0.808], [8.225, 4.918, 4.998], [7.038, 8.968, 1.891], [1.905, 0.952, 1.092], [4.812, 2.562, 8.631], [3.02, 6.18, 10.178], [8.308, 5.998, 0.879], [0.89, 0.564, 3.479], [8.991, 0.503, 1.93]], "Si": [[9.603, 6.593, 1.715], [2.192, 7.107, 0.928], [7.001, 10.168, 8.959], [4.724, 1.395, 9.79], [6.429, 5.63, 7.853], [2.09, 10.215, 10.081], [3.543, 7.682, 3.906], [0.407, 0.692, 7.421], [6.335, 7.925, 2.906], [4.362, 5.909, 2.628], [9.325, 6.52, 7.258], [9.738, 9.12, 8.768], [0.354, 3.666, 8.136], [9.545, 0.835, 3.463], [6.687, 5.779, 0.653], [2.096, 1.303, 2.698], [4.145, 5.114, 5.706], [2.645, 9.287, 6.12], [5.297, 3.317, 1.747], [8.476, 9.402, 1.235], [4.672, 0.041, 4.238], [8.682, 6.36, 4.443]]}}, "structure_relaxed_by_dft": {"cubic_cell_side_angstrom": 10.283, "positions_angstrom": {"La": [[7.116, 2.838, 5.088], [2.05, 3.926, 0.492], [7.65, 2.77, 9.279], [3.353, 2.403, 6.998], [4.305, 7.858, 8.93], [0.487, 4.115, 4.547], [7.409, 9.333, 5.956]], "N": [[5.812, 6.536, 1.991], [6.26, 0.819, 10.134], [0.74, 10.228, 9.02], [4.921, 8.704, 3.668], [0.152, 2.315, 7.121], [2.999, 6.992, 2.413], [8.382, 9.481, 9.772], [3.529, 0.285, 9.337], [4.268, 6.152, 4.344], [9.778, 6.061, 3.247], [6.085, 6.12, 9.417]], "O": [[1.829, 2.923, 2.79], [2.836, 8.239, 7.289], [0.737, 6.272, 0.927], [8.78, 0.066, 4.568], [9.552, 8.265, 1.564], [2.657, 4.599, 5.91], [9.968, 3.559, 9.624], [6.05, 0.662, 4.683], [10.093, 5.044, 7.371], [9.472, 7.1, 5.74], [3.517, 0.823, 3.326], [9.916, 7.523, 8.403], [2.369, 8.434, 4.74], [7.397, 7.436, 4.095], [4.329, 2.349, 0.86], [4.956, 3.66, 5.604], [7.007, 4.104, 7.59], [3.947, 10.199, 5.753], [6.058, 2.829, 3.047], [9.327, 2.482, 3.785], [9.485, 9.789, 7.246], [4.116, 4.419, 2.063], [5.038, 5.903, 6.962], [7.691, 6.563, 7.347], [6.198, 9.01, 8.114], [7.424, 0.941, 7.732], [1.977, 3.7, 8.512], [1.598, 0.226, 6.402], [2.141, 8.616, 0.354], [6.435, 4.11, 0.828], [8.249, 4.91, 4.993], [7.059, 8.955, 1.917], [1.884, 0.93, 1.104], [4.818, 2.545, 8.63], [3.023, 6.146, 10.22], [8.281, 6.046, 0.895], [0.868, 0.578, 3.482], [8.978, 0.519, 1.927]], "Si": [[9.593, 6.635, 1.702], [2.176, 7.095, 0.925], [6.971, 10.174, 8.946], [4.719, 1.387, 9.8], [6.439, 5.593, 7.863], [2.093, 10.203, 10.088], [3.508, 7.67, 3.91], [0.396, 0.681, 7.426], [6.311, 7.926, 2.903], [4.345, 5.895, 2.634], [9.32, 6.492, 7.267], [9.72, 9.113, 8.766], [0.369, 3.644, 8.153], [9.537, 0.902, 3.442], [6.673, 5.782, 0.645], [2.073, 1.313, 2.691], [4.204, 5.099, 5.704], [2.63, 9.277, 6.129], [5.32, 3.298, 1.762], [8.461, 9.429, 1.217], [4.648, 0.049, 4.241], [8.662, 6.369, 4.451]]}}, "run_times": ["a learned potential's quench at 7 K/ps in LAMMPS, 4 melts to a run, 4 runs (401 atoms): 3,558 to 3,766 s each on 4 vCPUs (AMD EPYC).", "a learned potential's quench of 6 small cells in LAMMPS (78 atoms): 194 s on 4 vCPUs (AMD EPYC).", "r²SCAN relaxation, 6 runs (78 to 81 atoms): 38 to 100 s each on 16 vCPUs (Intel Xeon).", "r²SCAN single point, 6 runs (78 to 81 atoms): 7 to 17 s each on 16 vCPUs (Intel Xeon).", "HSE06 single point, 6 runs (78 to 81 atoms): 18 to 33 s each on 16 vCPUs (Intel Xeon)."]}